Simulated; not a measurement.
{"series": "Grain boundaries in IrAl (CsCl type): symmetric tilt about [11-2]", "what_changes": "the tilt angle, which is 0° on (1-10)", "about": "These values are gathered from the members' own records, and the series may have further members that aren't given here. A pair of members is compared in the methods that have both. The methods disagree on it if two put it in opposite orders, each by more than any stated margin, and it's otherwise too close to tell if one is within that margin. Signs are counted likewise. A percentage is null where the mean size is within the margin. Agreement between methods doesn't show that they're right.", "quantities": [{"quantity": "the boundary's energy, in J/m²", "methods_and_checks": ["DFT at 0 K in the DFT code, on the lowest form that a search with potentials found, but for any that was set aside. r²SCAN relaxed it, and PBEsol and RPBE are single points, scaled to their own bulk volumes. The boundary has the crystal's own composition. The parted faces keep the boundary's repeat, with no larger reconstruction, and may keep part of the boundary. A larger repeat or a further search may find a weaker cut. Our energies of conducting compounds' boundaries have no lab check, as we found no usable measurement."], "members": [{"member": "23.1°, Σ75 (7-51)[11-2] symmetric tilt boundary", "r²SCAN": 1.594, "PBEsol": 1.55, "RPBE": 1.352}, {"member": "27.5°, Σ53 (6-41)[11-2] symmetric tilt boundary", "r²SCAN": 1.624, "PBEsol": 1.579, "RPBE": 1.375}, {"member": "52.2°, Σ31 (7-32)[11-2] symmetric tilt boundary", "r²SCAN": 1.571, "PBEsol": 1.526, "RPBE": 1.333}, {"member": "63.0°, Σ11 (113)[1-10] symmetric tilt boundary", "r²SCAN": 1.444, "PBEsol": 1.403, "RPBE": 1.235}, {"member": "72.6°, Σ77 (8-23)[11-2] symmetric tilt boundary", "r²SCAN": 1.596, "PBEsol": 1.559, "RPBE": 1.361}, {"member": "78.5°, Σ15 (5-12)[11-2] symmetric tilt boundary", "r²SCAN": 1.576, "PBEsol": 1.533, "RPBE": 1.339}, {"member": "85.1°, Σ59 (7-13)[11-2] symmetric tilt boundary", "r²SCAN": 1.613, "PBEsol": 1.57, "RPBE": 1.366}, {"member": "101.5°, Σ5 (210)[001] symmetric tilt boundary", "r²SCAN": 1.475, "PBEsol": 1.431, "RPBE": 1.252}, {"member": "117.0°, Σ33 (714)[11-2] symmetric tilt boundary", "r²SCAN": 1.593, "PBEsol": 1.542, "RPBE": 1.338}, {"member": "122.9°, Σ35 (513)[11-2] symmetric tilt boundary", "r²SCAN": 1.61, "PBEsol": 1.565, "RPBE": 1.357}, {"member": "135.6°, Σ7 (321)[-111] symmetric tilt boundary", "r²SCAN": 1.203, "PBEsol": 1.155, "RPBE": 0.992}, {"member": "143.8°, Σ83 (735)[11-2] symmetric tilt boundary", "r²SCAN": 1.548, "PBEsol": 1.489, "RPBE": 1.298}, {"member": "149.6°, Σ29 (423)[11-2] symmetric tilt boundary", "r²SCAN": 1.568, "PBEsol": 1.499, "RPBE": 1.314}, {"member": "156.9°, Σ25 (534)[11-2] symmetric tilt boundary", "r²SCAN": 1.618, "PBEsol": 1.554, "RPBE": 1.37}, {"member": "161.4°, Σ77 (645)[11-2] symmetric tilt boundary", "r²SCAN": 1.72, "PBEsol": 1.672, "RPBE": 1.466}, {"member": "180.0°, Σ3 (111)[1-10] symmetric tilt boundary", "r²SCAN": 1.556, "PBEsol": 1.472, "RPBE": 1.298}], "agreement": {"margin": 0.02, "all methods": {"on_each_member's_sign": {"agree": 16, "disagree": 0}, "on_each_pair's_order": {"agree": 86, "disagree": 0, "too_close_to_tell": 34}}, "PBEsol against r²SCAN": {"on_each_member's_sign": {"agree": 16, "disagree": 0}, "on_each_pair's_order": {"agree": 89, "disagree": 0, "too_close_to_tell": 31}, "mean_difference": -0.0506, "mean_absolute_difference_as_percent_of_the_mean_size": 3.3, "mean_absolute_difference_in_changes_between_members_as_percent_of_their_mean_size": 11.8}, "RPBE against r²SCAN": {"on_each_member's_sign": {"agree": 16, "disagree": 0}, "on_each_pair's_order": {"agree": 87, "disagree": 0, "too_close_to_tell": 33}, "mean_difference": -0.241, "mean_absolute_difference_as_percent_of_the_mean_size": 15.5, "mean_absolute_difference_in_changes_between_members_as_percent_of_their_mean_size": 15.7}}}, {"quantity": "the work of separation, in J/m²", "methods_and_checks": ["DFT at 0 K in the DFT code, on the lowest form that a search with potentials found, but for any that was set aside. r²SCAN relaxed it, and PBEsol and RPBE are single points, scaled to their own bulk volumes. The boundary has the crystal's own composition. The parted faces keep the boundary's repeat, with no larger reconstruction, and may keep part of the boundary. A larger repeat or a further search may find a weaker cut. Our energies of conducting compounds' boundaries have no lab check, as we found no usable measurement."], "members": [{"member": "23.1°, Σ75 (7-51)[11-2] symmetric tilt boundary", "r²SCAN": 2.97, "PBEsol": 3.16, "RPBE": 2.42}, {"member": "27.5°, Σ53 (6-41)[11-2] symmetric tilt boundary", "r²SCAN": 3.04, "PBEsol": 3.23, "RPBE": 2.48}, {"member": "52.2°, Σ31 (7-32)[11-2] symmetric tilt boundary", "r²SCAN": 3.44, "PBEsol": 3.64, "RPBE": 2.83}, {"member": "63.0°, Σ11 (113)[1-10] symmetric tilt boundary", "r²SCAN": 3.75, "PBEsol": 3.96, "RPBE": 3.1}, {"member": "72.6°, Σ77 (8-23)[11-2] symmetric tilt boundary", "r²SCAN": 3.46, "PBEsol": 3.66, "RPBE": 2.85}, {"member": "78.5°, Σ15 (5-12)[11-2] symmetric tilt boundary", "r²SCAN": 3.55, "PBEsol": 3.76, "RPBE": 2.95}, {"member": "85.1°, Σ59 (7-13)[11-2] symmetric tilt boundary", "r²SCAN": 3.45, "PBEsol": 3.66, "RPBE": 2.86}, {"member": "101.5°, Σ5 (210)[001] symmetric tilt boundary", "r²SCAN": 3.51, "PBEsol": 3.73, "RPBE": 2.88}, {"member": "117.0°, Σ33 (714)[11-2] symmetric tilt boundary", "r²SCAN": 3.21, "PBEsol": 3.42, "RPBE": 2.65}, {"member": "122.9°, Σ35 (513)[11-2] symmetric tilt boundary", "r²SCAN": 3.18, "PBEsol": 3.37, "RPBE": 2.61}, {"member": "135.6°, Σ7 (321)[-111] symmetric tilt boundary", "r²SCAN": 3.54, "PBEsol": 3.71, "RPBE": 2.91}, {"member": "143.8°, Σ83 (735)[11-2] symmetric tilt boundary", "r²SCAN": 3.31, "PBEsol": 3.5, "RPBE": 2.71}, {"member": "149.6°, Σ29 (423)[11-2] symmetric tilt boundary", "r²SCAN": 3.37, "PBEsol": 3.58, "RPBE": 2.77}, {"member": "156.9°, Σ25 (534)[11-2] symmetric tilt boundary", "r²SCAN": 3.43, "PBEsol": 3.62, "RPBE": 2.8}, {"member": "161.4°, Σ77 (645)[11-2] symmetric tilt boundary", "r²SCAN": 3.35, "PBEsol": 3.53, "RPBE": 2.72}, {"member": "180.0°, Σ3 (111)[1-10] symmetric tilt boundary", "r²SCAN": 3.53, "PBEsol": 3.76, "RPBE": 2.93}], "agreement": {"margin": 0.04, "all methods": {"on_each_member's_sign": {"agree": 16, "disagree": 0}, "on_each_pair's_order": {"agree": 102, "disagree": 0, "too_close_to_tell": 18}}, "PBEsol against r²SCAN": {"on_each_member's_sign": {"agree": 16, "disagree": 0}, "on_each_pair's_order": {"agree": 104, "disagree": 0, "too_close_to_tell": 16}, "mean_difference": 0.2, "mean_absolute_difference_as_percent_of_the_mean_size": 5.9, "mean_absolute_difference_in_changes_between_members_as_percent_of_their_mean_size": 7.7}, "RPBE against r²SCAN": {"on_each_member's_sign": {"agree": 16, "disagree": 0}, "on_each_pair's_order": {"agree": 102, "disagree": 0, "too_close_to_tell": 18}, "mean_difference": -0.601, "mean_absolute_difference_as_percent_of_the_mean_size": 17.8, "mean_absolute_difference_in_changes_between_members_as_percent_of_their_mean_size": 14.9}}}, {"quantity": "the excess volume, in Å³/Å²", "methods_and_checks": ["DFT at 0 K in the DFT code, on the lowest form that a search with potentials found, but for any that was set aside. r²SCAN relaxed it, and PBEsol and RPBE are single points, scaled to their own bulk volumes. The boundary has the crystal's own composition. The parted faces keep the boundary's repeat, with no larger reconstruction, and may keep part of the boundary. A larger repeat or a further search may find a weaker cut. Our energies of conducting compounds' boundaries have no lab check, as we found no usable measurement."], "members": [{"member": "23.1°, Σ75 (7-51)[11-2] symmetric tilt boundary", "r²SCAN": 0.48}, {"member": "27.5°, Σ53 (6-41)[11-2] symmetric tilt boundary", "r²SCAN": 0.51}, {"member": "52.2°, Σ31 (7-32)[11-2] symmetric tilt boundary", "r²SCAN": 0.5}, {"member": "63.0°, Σ11 (113)[1-10] symmetric tilt boundary", "r²SCAN": 0.5}, {"member": "72.6°, Σ77 (8-23)[11-2] symmetric tilt boundary", "r²SCAN": 0.54}, {"member": "78.5°, Σ15 (5-12)[11-2] symmetric tilt boundary", "r²SCAN": 0.51}, {"member": "85.1°, Σ59 (7-13)[11-2] symmetric tilt boundary", "r²SCAN": 0.52}, {"member": "101.5°, Σ5 (210)[001] symmetric tilt boundary", "r²SCAN": 0.44}, {"member": "117.0°, Σ33 (714)[11-2] symmetric tilt boundary", "r²SCAN": 0.5}, {"member": "122.9°, Σ35 (513)[11-2] symmetric tilt boundary", "r²SCAN": 0.54}, {"member": "135.6°, Σ7 (321)[-111] symmetric tilt boundary", "r²SCAN": 0.38}, {"member": "143.8°, Σ83 (735)[11-2] symmetric tilt boundary", "r²SCAN": 0.44}, {"member": "149.6°, Σ29 (423)[11-2] symmetric tilt boundary", "r²SCAN": 0.46}, {"member": "156.9°, Σ25 (534)[11-2] symmetric tilt boundary", "r²SCAN": 0.43}, {"member": "161.4°, Σ77 (645)[11-2] symmetric tilt boundary", "r²SCAN": 0.47}, {"member": "180.0°, Σ3 (111)[1-10] symmetric tilt boundary", "r²SCAN": 0.63}]}]}